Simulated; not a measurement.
{"formula": "SrCaPt", "space_group": "Pnma", "property": "plasma frequency and Fermi velocity", "method": {"name": "r²SCAN", "program": "The DFT code and BoltzTraP2 26.3.1", "known_error": "In our tests on 28 metals, its plasma frequencies missed the measured ones by 13% in the median and were mostly too high, most of all in the magnets Fe and FeSn, at 1.7 and 2.6 times the measured."}, "notes": ["BoltzTraP2 interpolated the bands from 742 irreducible k-points. The sums over the Fermi surface are at 300 K, without spin–orbit coupling. The plasma frequency is Drude's, unscreened. All electrons are taken to have one mean free path λ, which isn't calculated. Correlations that make electrons heavier are left out."], "structure": {"cell": {"a": 8.003, "b": 4.597, "c": 9.25}, "sites": [["Sr", "4c", 0.0265, 0.25, 0.1711], ["Ca", "4c", 0.1432, 0.25, 0.566], ["Pt", "4c", 0.2715, 0.25, 0.8789]], "relaxed_in": "r²SCAN", "starting_structure": "a guess, made by putting other elements into another crystal's structure, and relaxing or resizing it with learned potentials"}, "values": {"plasma_frequency_eV": 2.46, "rms_fermi_velocity_1e5_m_per_s": 4.73, "resistivity_times_mean_free_path_1e-16_ohm_m2": 39.9, "lowest_plasma_frequency_eV": 2.37, "highest_plasma_frequency_eV": 2.51, "resistivity_times_mean_free_path_along_best_axis_1e-16_ohm_m2": 38.1, "resistivity_times_mean_free_path_along_worst_axis_1e-16_ohm_m2": 42.8}, "ground_state": {"method": "r²SCAN", "program": "dft", "energy_above_hull_meV_per_atom": 0, "magnetic_order": "none"}, "notes_on_the_results": {"notes": ["The plasma frequency is 2.51 eV along b, 2.48 along c and 2.37 along a, with a root mean square of 2.46. On their own k-mesh, these sums have 0.29 states per eV and atom at the Fermi level.", "The resistivity times λ is 38.1 × 10⁻¹⁶ Ω m² along b, 39.2 along c and 42.8 along a, with a harmonic mean of 39.9."]}, "run_times": {"this_property": ["r²SCAN single point with band energies, 7 runs (12 atoms, 144 k-points): from 12 s (bands at 52 k-points) to 34 s (bands at 742 k-points) on 16 vCPUs (AMD EPYC), summing to 2.5 min.", "BoltzTraP2, band interpolation and Boltzmann transport, 4 runs (12 atoms): from 2 s (5 bands, 52 irreducible k-points) to 4 s (6 bands, 742 irreducible k-points) on 4 vCPUs (AMD EPYC), summing to 10 s.", "Together these used 41 vCPU-minutes."]}}